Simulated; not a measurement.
{"formula": "Cs6MnTe4", "space_group": "P6_3mc", "property": "orbital make-up of the electronic states", "method": {"name": "r²SCAN+rVV10, with Löwdin's projections of the states", "program": "our DFT code", "known_error": "In our tests on 61 crystals, our DFT code and VASP agreed within 0.05 eV on a centre and 1 point on a share nine times in ten, but another choice of orbitals often changes a share by 10 to 60% of itself, and typically moves a centre by 0.1 eV, or by 0.3 for an early metal's d and 0.7 for a metal's p."}, "notes": ["Our DFT code projects the states on free atoms' orbitals, made orthogonal by Löwdin's method, and our own script averages over energy, so counts and shares are approximate.", "A shell's centre is the mean energy of the middle 80% of its filled states, over all its element's atoms, and its marks are the means around their 10% and 90% points. Its count includes its share of the bonds, so a formally empty shell has one too.", "Energies are from the valence-band top, and states are counted down to −12 eV, or −17 for Cs 5p, Te 5s and Te 5p. A shell may have gaps between its marks, so its centre is a mean and needn't be a level. Weight in a distant band can pull a mark far out, and the centre too.", "The shares of the highest filled and the lowest empty state are means over any states that are degenerate with them. Those within 0.3 eV can differ, since a flatter band nearby can outweigh that state.", "The empty d shell of Cs isn't projected on, so the other atoms' shares take in part of that weight.", "These states are calculated without spin–orbit coupling, which would split Cs 5p and Te 5p.", "The remaining notes are on the crystal's structure and ground state.", "Without a U, the gap in r²SCAN+rVV10 of a compound with moments on an open d shell can be several times too narrow.", "r²SCAN+rVV10 can choose the wrong magnetic order, or give one to a crystal that really has none."], "caution": "Some of these results are doubtful; see the notes after them.", "values": {"filled_shells": {"Cs 5p": {"electrons_per_atom": 6.0, "centre_eV": -8.82, "lower_mark_eV": -9.4, "upper_mark_eV": -8.5}, "Mn 3d": {"electrons_per_atom": 5.4, "centre_eV": -2.63, "lower_mark_eV": -2.9, "upper_mark_eV": -0.7}, "Te 5s": {"electrons_per_atom": 1.8, "centre_eV": -9.56, "lower_mark_eV": -10.1, "upper_mark_eV": -8.4}, "Te 5p": {"electrons_per_atom": 5.3, "centre_eV": -0.93, "lower_mark_eV": -2.1, "upper_mark_eV": -0.3}}, "shares_within_0.3_eV_of_the_valence_band_top_percent": {"Te 5p": 81, "Mn 3d": 11, "the rest": 7}, "shares_within_0.3_eV_of_the_conduction_band_bottom_percent": {"Te 5s": 8, "Te 5p": 6, "Mn 3d": 2, "the rest": 84}, "shares_of_the_highest_filled_state_percent": {"Te 5p": 84, "Mn 3d": 11, "the rest": 5}, "shares_of_the_lowest_empty_state_percent": {"Te 5s": 12, "Te 5p": 1, "the rest": 87}, "other_spins_edge_below_the_valence_band_top_eV": 0.2, "other_spins_edge_above_the_conduction_band_bottom_eV": 0.12, "top_and_bottom_have_opposite_spins": false}, "structure": {"cell": {"a": 11.719, "c": 8.965}, "sites": [["Cs", "6c", 0.1478, 0.8522, 0], ["Cs", "6c", 0.4748, 0.5252, 0.3077], ["Mn", "2b", "1/3", "2/3", 0.6928], ["Te", "2b", "1/3", "2/3", 0.0049], ["Te", "6c", 0.2014, 0.7986, 0.5987]], "relaxed_in": "r²SCAN+rVV10", "starting_structure": "a guess, made by putting other elements into another crystal's structure, and relaxing or resizing it with learned potentials"}, "ground_state": {"method": "r²SCAN+rVV10", "program": "our DFT code", "energy_above_hull_meV_per_atom": 0, "magnetic_order": "ferromagnetic", "kind_of_order_is_decided_in_this_method": false}, "notes_on_the_results": {"notes": ["The highest energy at which Cs 5p holds most of the states is −8.22 eV, and the next band begins 5.30 eV above that.", "The rest of the states lies in shells that aren't named, such as most elements' outer s, or in no orbital, as between the atoms. At the conduction-band bottom it is so large that the named shells are a poor description. Most metals' empty p shells aren't projected on, so their neighbours' counts and shares take in part of that weight.", "The remaining notes are on the crystal's structure and ground state.", "The magnetic order is undecided, since the lowest states are too close to rank with confidence. The spins lie 8.1 Å or more apart and hardly couple, so they would be paramagnetic at all but the lowest temperatures.", "The gap depends on the order: in r²SCAN+rVV10 and on the same k-points, another state, with opposed spins and no net moment, has a gap that is 0.12 eV wider."]}, "run_times": {"this_property": ["Our DFT code, r²SCAN+rVV10 single point with density of states (22 atoms, 3×3×3 k-mesh, 252-point k-mesh for the density of states, spin-polarised): 13 min on 16 vCPUs (Intel Xeon)."]}}